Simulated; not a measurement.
{"series": "Adsorption of water and the alcohols, ROH, on fluorinated monoclinic HfO₂(-111), with 18.3 F per nm²", "what_changes": "the group R", "about": "These values are gathered from the members' own records, and the series may have further members that aren't given here. A pair of members is compared in the methods that have both. The methods disagree on it if two put it in opposite orders, each by more than any stated margin, and it's otherwise too close to tell if one is within that margin. Signs are counted likewise. A percentage is null where the mean size is within the margin. Agreement between methods doesn't show that they're right.", "quantities": [{"quantity": "adsorption energy, in eV", "methods_and_checks": ["Plane-wave PAW DFT, with one adsorbate in a periodic slab's cell. A learned potential proposed the poses, r²SCAN+rVV10 relaxed the best, and the other functionals took its lowest structure, which they relaxed again on metals and left as it was elsewhere, so another form may be lower in them. Each value is for the lowest structure found in which the adsorbate stays whole, counted from the clean slab and the free adsorbate, and is negative for binding. A member that reacted in every start, or in effect in its lowest structure, is missing. Reactions weren't searched for and no barrier was calculated, so a member with no remark on a lower product may be only metastable too. Members can also differ in their cell, as each one's coverage shows, and unlike surfaces in their slab's thickness and in how fully they're ended."], "members": [{"member": "H2O", "note": "0.8 per nm²; O bonded to the surface's Hf at 2.27 Å, hydrogen-bonded, with 1 Hf–F bond of the slab opened; counted from a metastable form of the clean slab; its class is unchecked against measurements", "r²SCAN+rVV10": -1.18, "rev-vdW-DF2": -0.97, "RPBE-D3": -0.72, "HSE06-D3": -1.12, "ωB97M-V": -1.15}, {"member": "MeOH", "note": "0.8 per nm²; O bonded to the surface's Hf at 2.24 Å, hydrogen-bonded, with 1 Hf–F bond of the slab opened; counted from a metastable form of the clean slab; its class is unchecked against measurements", "r²SCAN+rVV10": -1.34, "rev-vdW-DF2": -1.13, "RPBE-D3": -0.87, "HSE06-D3": -1.3, "ωB97M-V": -1.33}, {"member": "EtOH", "note": "0.8 per nm²; O bonded to the surface's Hf at 2.23 Å, hydrogen-bonded, with 1 Hf–F bond of the slab opened; counted from a metastable form of the clean slab; its class is unchecked against measurements", "r²SCAN+rVV10": -1.45, "rev-vdW-DF2": -1.22, "RPBE-D3": -0.97, "HSE06-D3": -1.43, "ωB97M-V": -1.45}, {"member": "iPrOH", "note": "0.8 per nm²; O bonded to the surface's Hf at 2.21 Å, hydrogen-bonded, with 1 Hf–F bond of the slab opened; counted from a metastable form of the clean slab; its class is unchecked against measurements", "r²SCAN+rVV10": -1.54, "rev-vdW-DF2": -1.3, "RPBE-D3": -1.05, "HSE06-D3": -1.53, "ωB97M-V": -1.55}, {"member": "tBuOH", "note": "0.8 per nm²; O bonded to the surface's Hf at 2.23 Å, hydrogen-bonded, with 1 Hf–F bond of the slab opened; counted from a metastable form of the clean slab; its class is unchecked against measurements", "r²SCAN+rVV10": -1.43, "rev-vdW-DF2": -1.18, "RPBE-D3": -0.94, "HSE06-D3": -1.44, "ωB97M-V": -1.44}], "agreement": {"margin": 0.05, "all methods": {"on_each_member's_sign": {"agree": 5, "disagree": 0}, "on_each_pair's_order": {"agree": 8, "disagree": 0, "too_close_to_tell": 2}}, "rev-vdW-DF2 against r²SCAN+rVV10": {"on_each_member's_sign": {"agree": 5, "disagree": 0}, "on_each_pair's_order": {"agree": 8, "disagree": 0, "too_close_to_tell": 2}, "mean_difference": 0.228, "mean_absolute_difference_as_percent_of_the_mean_size": 16.4, "mean_absolute_difference_in_changes_between_members_as_percent_of_their_mean_size": 13.3}, "RPBE-D3 against r²SCAN+rVV10": {"on_each_member's_sign": {"agree": 5, "disagree": 0}, "on_each_pair's_order": {"agree": 9, "disagree": 0, "too_close_to_tell": 1}, "mean_difference": 0.478, "mean_absolute_difference_as_percent_of_the_mean_size": 34.4, "mean_absolute_difference_in_changes_between_members_as_percent_of_their_mean_size": 9.6}, "HSE06-D3 against r²SCAN+rVV10": {"on_each_member's_sign": {"agree": 5, "disagree": 0}, "on_each_pair's_order": {"agree": 9, "disagree": 0, "too_close_to_tell": 1}, "mean_difference": 0.024, "mean_absolute_difference_as_percent_of_the_mean_size": 2.0, "mean_absolute_difference_in_changes_between_members_as_percent_of_their_mean_size": 20.5}, "ωB97M-V against r²SCAN+rVV10": {"on_each_member's_sign": {"agree": 5, "disagree": 0}, "on_each_pair's_order": {"agree": 9, "disagree": 0, "too_close_to_tell": 1}, "mean_difference": 0.004, "mean_absolute_difference_as_percent_of_the_mean_size": 0.9, "mean_absolute_difference_in_changes_between_members_as_percent_of_their_mean_size": 12.0}}}]}